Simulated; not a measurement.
{"reaction": "RuCl2(CO)3 + HCOOH → Ru(HCOO)Cl(CO)3 + HCl", "what": "Protolysis in the gas: the HCOO of HCOOH takes the place of Cl on Ru, and that leaves with its H.", "abbreviations": {"HCOO": "formate"}, "about": "One reaction of two uncharged molecules in the gas. The first is a precursor for atomic layer or chemical vapour deposition, a fragment of one or the product of its earlier exchanges, and the other a co-reactant, etchant, by-product or radical that it may meet. Such reactions run where doses overlap, and are only analogues of those on a surface. The reaction was listed by rule, so the same pair may react faster in another way, and its molecules may never have been made. Each is taken as a monomer, though some, such as BH3 and many of Al's, dimerise. Formulas show which atoms are joined, and no multiple bonds.", "method": {"program": "PySCF 2.15.1, in Gaussian basis sets with density fitting. Elements beyond Kr have scalar-relativistic core potentials, and lighter ones no relativity.", "search": "The learned potential OrbMol-v2 searched each molecule's shapes, conformers and spins. It sought the path from random guesses with the bonds half made, and by drawing the free molecules together, and followed each saddle down on both sides. Isomers of one complex are taken to interconvert freely.", "structures": "The lowest few forms of each molecule and the lowest path's saddles were relaxed in ωB97X-D3(BJ), in def2-TZVP with def2-SVP on C and H. So were that path's intermediates, and the reactants' complex and the deepest one where the potential binds them by over 34 kJ/mol, in one whole spin. That functional also gave the harmonic vibrations (by finite differences), the dipoles, the Mayer bond orders and the Hirshfeld charges, whose free atoms are spherical, spin-restricted Hartree–Fock ones.", "energies": "Single points on those structures in def2-TZVPD, with no counterpoise correction. ωB97M-V is the main method, and each molecule has the spin that is lowest in it. Open shells are unrestricted, and so is a singlet saddle, pair's complex or molecule with a partly filled d shell, where ωB97X-D3(BJ) finds that lower. Those states were tested for stability only in that functional, from which the others start. The d⁰ molecules of Cr, Ru and Os were tested too, unless a doubt says otherwise, but are taken as open shells only where all four functionals prefer that by 8 kJ/mol or more, since exact exchange favours it. Other singlet molecules are restricted and untested. r²SCAN has no exact exchange, and usually puts barriers too low. Spin–orbit coupling is left out, but for the levels of free O, OH and halogen atoms, which are from separate first-order PBE0 runs in our DFT code.", "CCSD(T)": "On restricted Hartree–Fock orbitals with a frozen core, in def2-TZVPP, plus MP2's change on going to def2-QZVPP. It isn't extrapolated to a complete basis. Transition metals' outer s and p shells, and the d shells of Ga to Br and In to I, are correlated in these valence bases with no counterpoise correction, which overbinds their saddles and complexes (by up to 26 kJ/mol, or 39%, in a few tests in MP2).", "thermal_terms": "Ideal gases at 1 bar, of rigid rotors with unscaled harmonic vibrations, each in one conformer. The entropy of modes under about 100 cm⁻¹ is damped by Grimme's formula. All the methods share these terms.", "rates": "Transition-state theory from the free reactants over each saddle, with Eckart's tunnelling. That is in series with their meeting, as hard spheres 5 Å across, and with the products' parting, by detailed balance with such a meeting (or for a single product, with its falling apart at kT/h). They're forward rates, in the limit of high pressure, with any complex in a steady state. An error of 10 kJ/mol changes one eightfold at 300 °C. The shared entropies' error can be tenfold too, and isn't in the spread."}, "known_errors": ["Against measurements on small molecules, ωB97M-V missed three of our five marks. Its reaction enthalpies are off by 7 kJ/mol on average (8%) in 27 cases with no transition metal, which passed, and by 20 (24%) in 14 with one, which missed. Its 16 rates of abstraction are off threefold on average, which passed. Its 12 other rates are off twentyfold, and their changes between like cases by 106%, which missed. The worst are its only two of transition metals: Ti(NMe2)4 with NH3 is ten million times too slow, for no known reason, and Fe(CO)4 with H2, which changes spin, 20,000 times too fast. Its 20 activation energies are off by 7 kJ/mol (42%), which missed. In that order CCSD(T), which lacks that Ti case, is off by 6%, 16%, elevenfold, eightfold and 21%. Four more cases have no calculated rate. Nearly all the rates are of silanes and germanes, and none is of Mo, W, Ru, Rh or Ir, nor of an exchange between centres, a silylation, an addition to an oxo or a transfer of O.", "In 47 random cases with a rate, most of them small, a separate search from other random starts gave one over ten times higher in 1 (2%), by 300,000 times, and over ten times lower in 2.", "DFT refines only the potential's lowest saddle for a stage, unless that fails. "], "molecules": {"RuCl2(CO)3": {"spin": "singlet", "reacting_bonds": ["Ru–Cl 2.31 Å, order 0.95"], "charges_e": ["Ru +0.39"], "dipole_D": 5.61, "symmetry_number": 1}, "HCOOH": {"spin": "singlet", "reacting_bonds": ["H–O 0.97 Å, order 0.95"], "dipole_D": 1.52, "symmetry_number": 1}, "Ru(HCOO)Cl(CO)3": {"spin": "singlet", "reacting_bonds": ["Ru–O 2.13 Å, order 0.47; summed over that group's 2 donor atoms, 0.94"], "charges_e": ["Ru +0.41"], "dipole_D": 4.21, "symmetry_number": 1}, "HCl": {"spin": "singlet", "reacting_bonds": ["H–Cl 1.28 Å, order 0.99"], "dipole_D": 1.26, "symmetry_number": 1}}, "reaction_enthalpy_at_298_K_kJ_mol": {"ωB97M-V": -47.8, "PW6B95-D3(BJ)": -37.6, "PBE0-D3(BJ)": -30.6, "r²SCAN-D4": -43.9, "CCSD(T)": -53.9, "range": "23.3 kJ/mol, 54% of their mean size", "signs": "agree"}, "of_which_zero_point_kJ_mol": -8.4, "reaction_entropy_at_298_K_J_mol_K": -44.1, "ωB97M-V_reaction_free_energy_at_1_bar_kJ_mol": {"100 °C": -31.6, "200 °C": -27.7, "300 °C": -24.0, "400 °C": -20.4}, "paths": [{"whole_spin": "singlet", "tries": 256, "path": "The lowest found. A lower one may exist.", "stages": [{"saddle_between": "the reactants' complex and the products' complex, by descents in DFT", "imaginary_mode_cm-1": "333i", "enthalpy_over_the_free_reactants_at_298_K_kJ_mol": {"ωB97M-V": -42.6, "PW6B95-D3(BJ)": -30.1, "PBE0-D3(BJ)": -31.4, "r²SCAN-D4": -41.6, "CCSD(T)": -41.4, "range": "12.5 kJ/mol, 33% of their mean size", "signs": "agree"}, "of_which_zero_point_kJ_mol": -9.2, "entropy_at_298_K_J_mol_K": -183.3, "parting": ["Ru–Cl 2.50 Å, order 0.53", "H–O 1.44 Å, order 0.19"], "forming": ["Ru–O 2.09 Å, order 0.41; summed over that group's 2 donor atoms, 0.45", "H–Cl 1.41 Å, order 0.71"], "charge_on_the_first_reactants_atoms_e": 0.16, "structure_Å": "Ru 0.00 0.00 0.00; C 1.89 -0.10 0.21; O 3.01 -0.17 0.37; C 0.05 1.49 -1.24; O 0.09 2.36 -1.96; C 0.02 -1.28 -1.39; O 0.03 -2.07 -2.20; Cl -0.59 1.54 1.87; Cl -0.13 -1.79 1.52; O -2.47 0.09 -2.04; C -2.86 0.23 -0.90; H -3.92 0.43 -0.64; O -2.08 0.14 0.16; H -1.74 1.00 1.26"}], "lowest_complexes_found": [{"what": "the reactants' complex", "enthalpy_over_the_free_reactants_at_298_K_kJ_mol": {"ωB97M-V": -143.1, "PW6B95-D3(BJ)": -127.9, "PBE0-D3(BJ)": -128.6, "r²SCAN-D4": -132.7, "range": "15.2 kJ/mol, 11% of their mean size", "signs": "agree"}, "entropy_at_298_K_J_mol_K": -178.9, "parting": ["Ru–Cl 2.40 Å, order 0.75", "H–O 1.01 Å, order 0.84"], "forming": ["Ru–O 2.15 Å, order 0.30", "H–Cl 2.00 Å, order 0.17"], "charge_on_the_first_reactants_atoms_e": -0.1}]}], "rates": {"°C": [100, 200, 300, 400], "log10_rate_constant_cm3_per_molecule_and_s": {"ωB97M-V": [-10.1, -11.1, -11.8, -12.2], "PW6B95-D3(BJ)": [-11.8, -12.5, -12.9, -13.2], "PBE0-D3(BJ)": [-11.6, -12.4, -12.8, -13.1], "r²SCAN-D4": [-10.3, -11.2, -11.9, -12.3], "CCSD(T)": [-10.3, -11.3, -11.9, -12.3], "range": [1.7, 1.4, 1.1, 1.0]}, "ωB97M-V_log10_chance_per_collision": [-0.7, -1.7, -2.4, -2.9], "ωB97M-V_limited_at_300_°C_by": "a saddle", "ωB97M-V_tunnelling_factor_at_the_highest_saddle": [1.0, 1.0, 1.0, 1.0]}, "doubts": ["Some of these results are doubtful; see the notes after them."], "notes_on_the_results": {"doubts": ["Its highest saddle lies below the free reactants in electronic energy, where transition-state theory overstates the rate. No barrier was sought on the way into the complex before it."]}, "run_times": ["search over shapes, conformers and spins, with the learned potential OrbMol-v2, 4 runs (2 to 12 atoms): 10 to 52 s each on 4 vCPUs (AMD EPYC, Intel Xeon).", "ωB97X-D3(BJ) relaxations and vibrations, and single points in four functionals, in PySCF (9 atoms): 884 s on 8 vCPUs (AMD EPYC).", "ωB97X-D3(BJ) relaxations and vibrations, and single points in four functionals, in PySCF, 2 runs (2 to 5 atoms): 8 to 63 s each on 4 vCPUs (AMD EPYC).", "ωB97X-D3(BJ) relaxations and vibrations, and single points in four functionals, in PySCF (12 atoms): 1,614 s on 16 vCPUs (Intel Xeon).", "search for a reaction's path, with the learned potential OrbMol-v2, 3 runs (14 atoms): 242 to 638 s each on 16 vCPUs (AMD EPYC, Intel Xeon).", "ωB97X-D3(BJ) saddle search and vibrations, and single points in four functionals, in PySCF (14 atoms): 3,678 s on 16 vCPUs (AMD EPYC).", "ωB97X-D3(BJ) relaxation of a complex, its vibrations, and single points in four functionals, in PySCF (14 atoms): 1,423 s on 16 vCPUs (AMD EPYC).", "CCSD(T) in a triple-zeta basis, and MP2 in that and a quadruple-zeta one, in PySCF, 2 runs (12 to 14 atoms): 3,912 to 8,173 s each on 32 vCPUs (AMD EPYC, Intel Xeon).", "CCSD(T) in a triple-zeta basis, and MP2 in that and a quadruple-zeta one, in PySCF (9 atoms): 2,289 s on 16 vCPUs (AMD EPYC).", "CCSD(T) in a triple-zeta basis, and MP2 in that and a quadruple-zeta one, in PySCF, 2 runs (2 to 5 atoms): 4 to 26 s each on 4 vCPUs (AMD EPYC)."]}